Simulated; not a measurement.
{"formula": "RaInSb", "space_group": "Pnma", "property": "orbital make-up of the electronic states", "method": {"name": "r²SCAN+rVV10, with Löwdin's projections of the states", "program": "our DFT code", "known_error": "In our tests on 61 crystals, our DFT code and VASP agreed within 0.05 eV on a centre and 1 point on a share nine times in ten, but another choice of orbitals often changes a share by 10 to 60% of itself, and typically moves a centre by 0.1 eV, or by 0.3 for an early metal's d and 0.7 for a metal's p."}, "notes": ["Our DFT code projects the states on free atoms' orbitals, made orthogonal by Löwdin's method, and our own script averages over energy, so counts and shares are approximate.", "A shell's centre is the mean energy of the middle 80% of its filled states, over all its element's atoms, and its marks are the means around their 10% and 90% points. Its count includes its share of the bonds, so a formally empty shell has one too.", "Energies are from the Fermi level, and states are counted down to −17 eV. A shell may have gaps between its marks, so its centre is a mean and needn't be a level. Weight in a distant band can pull a mark far out, and the centre too.", "Densities of states are of both spins, and are converged to about 5%, except beside narrow peaks and in dips. Those at the Fermi level are averaged over about 0.1 eV, so beside a steep edge they take in its tail.", "The rest of the states lies in shells that aren't named, such as most elements' outer s, or in no orbital, as between the atoms. Most metals' empty p shells aren't projected on, so their neighbours' counts and shares take in part of that weight.", "The empty d shell of Ra is projected on for the shares, and not for the counts.", "The d shell of Ra is wide enough to take in part of the neighbours' states, so its weight at the Fermi level can be too high.", "These states are calculated without spin–orbit coupling, which would split In 5p and Sb 5p.", "The remaining notes are on the crystal's structure and ground state.", "Nearly all the compounds of Ra from which the hull is built are copies of like elements' compounds, so a missing competing phase is likelier than usual."], "structure": {"cell": {"a": 8.495, "b": 5.353, "c": 10.147}, "sites": [["Ra", "4c", 0.1305, 0.25, 0.1645], ["In", "4c", 0.4925, 0.25, 0.9317], ["Sb", "4c", 0.1601, 0.25, 0.8207]], "relaxed_in": "r²SCAN+rVV10", "starting_structure": "a guess, made by putting other elements into another crystal's structure, with its cell estimated from like compounds, by learned potentials and a fit to DFT's volumes"}, "values": {"filled_shells": {"In 5s": {"electrons_per_atom": 1.3, "centre_eV": -5.77, "lower_mark_eV": -8.7, "upper_mark_eV": -2.5}, "In 5p": {"electrons_per_atom": 2.1, "centre_eV": null, "lower_mark_eV": null, "upper_mark_eV": -1.2}, "Sb 5s": {"electrons_per_atom": 1.7, "centre_eV": -8.98, "lower_mark_eV": -10.4, "upper_mark_eV": -6.4}, "Sb 5p": {"electrons_per_atom": 4.3, "centre_eV": -1.99, "lower_mark_eV": -4.7, "upper_mark_eV": -1.0}}, "states_at_the_fermi_level_per_eV_per_atom": 0.056, "mean_states_per_eV_per_atom_in_ranges_from_the_fermi_level": {"−1.5 to 0 eV": 0.43, "−0.3 to 0 eV": 0.11, "0 to 0.3 eV": 0.084, "0 to 1.5 eV": 0.44}, "shares_at_the_fermi_level_percent": {"Sb 5p": 30, "In 5p": 30, "In 5s": 18, "Ra 6d": 14, "Sb 5s": 2, "the rest": 7}, "states_at_the_fermi_level_per_eV_per_atom_of_its_element": {"Ra 6d": 0.023, "In 5s": 0.03, "In 5p": 0.05, "Sb 5s": 0.003, "Sb 5p": 0.051}}, "ground_state": {"method": "r²SCAN+rVV10", "program": "our DFT code", "energy_above_hull_meV_per_atom": 7, "magnetic_order": "none"}, "notes_on_the_results": {"notes": ["Part of In 5p lies far down, among the s bands, which pull its lower mark down to −9.1 eV, and can pull its centre too, which comes out at −3.26 eV, so neither is given as a value.", "Within 1.5 eV of the Fermi level the density of states, per eV and atom and averaged over about 0.1 eV, is highest (1.26) at −1.45 eV. It stays above half of that from −2.12 to −1.18 eV, which reaches beyond those 1.5 eV. Within 1.5 eV of the Fermi level it is lowest (0.045) at +0.05 eV."]}, "run_times": {"this_property": ["Our DFT code, r²SCAN+rVV10 single point with density of states, 2 runs (12 atoms, 140 k-points, 672-point k-mesh for the density of states): 35 s to 2.1 min each on 16 vCPUs.", "Of these, the runs added for the analysis of the shells (methods run: r²SCAN+rVV10) used 33 vCPU-minutes.", "Of these, the runs added for the analysis of the Fermi level (methods run: r²SCAN+rVV10) used 9.3 vCPU-minutes.", "A calculation may also rest on runs that weren't added for it."]}}